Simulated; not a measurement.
{"film": "amorphous In–Zn oxide (In:Zn = 1:3)", "defect": "one added Cl", "series": "Added Cl atoms in amorphous In–Zn oxide (In:Zn = 1:3), from site to site", "method": "Plane-wave PAW DFT in our DFT code, at the one k-point (¼, ¼, ¼) and at the film's own fixed lattice. r²SCAN found the structures, with the middle of a smooth cutoff at 330 eV in the searches and then at 540 eV. HSE06, DD-PBE0 and HISS are single points at those structures, at 510 eV. DD-PBE0 has 1/ε∞ = 0.252 of exact exchange, by the film's calculated ε∞, and HISS is a double range-separated hybrid. An even number of electrons was relaxed without spin, and then tested for a lower magnetic state in r²SCAN, but not in the hybrids. \"HSE06, relaxed\" is no single point, but has each structure converged again in HSE06. At each charge DFT relaxed starting structures about the site. Where a first round of those gave a form of the wanted sort, with an even number of electrons, a learned potential proposed more. The lowest form of that sort was taken, which needn't be the lowest in the cell. Where hops were searched, it then settled, step by step, into any lower minimum that it reaches with its charge kept, either over less than 0.2 eV or, if that minimum is no hop away, by a way no higher than its lowest hop. The film wasn't annealed about it. Only the ion Cl⁻ was searched, between the film's atoms or in the place of an O that it pushes out. The first starts lay within about 3.5 Å of the chosen O, and were followed wherever they relaxed to. A hop moves the defect by over 1.5 Å, or changes which anions are bonded to each other. It keeps its charge all the way, and in r²SCAN has a barrier back of at least 0.15 eV. Ways on which the charge leaves for a band weren't aimed at, and don't count. A move of under 2.5 Å counts only if the ion both loses a metal and gains one. Changing places with an O was hardly searched. A hop may only cross the void that it's in, and leaving that can take several times as much, so the lowest doesn't show how mobile it is. A hop's barrier is r²SCAN's highest saddle over the start, with no zero-point energy or correction for images. Where it has several, those within 0.1 eV of that one were tested too, and some lower ones, as where its prefactor is large. Its rate adds the waiting time over any of them that lengthens the wait by a quarter or more in some method. An untested one may still be the slowest. A rate is along that one way, and counts no time in any minimum but the start. A hop's end may fall further. A single hop may be undone, so these aren't the activation energies of diffusion. Climbing-image nudged elastic bands (NEBs) ran towards the likeliest neighbouring minima. A saddle was sought at each hump, and any that converged was relaxed down both sides, until saddles, or NEBs with no hump, joined the two ends, or a few rounds had run. The lowest hops found are given, with each sort of end in turn. Rates are from harmonic transition-state theory with quantum modes and no thermal expansion, times Skodje and Truhlar's tunnelling factor for a parabolic barrier. A prefactor is one saddle's rate divided by exp(−barrier/kT), so it includes the zero-point energy, which the barrier leaves out. Every method's rate has r²SCAN's prefactor, in which any other mode within 15 cm⁻¹ of zero counts as 15. The modes are the whole cell's, at the lower cutoff. Structures and charges are r²SCAN's. A way that was still unjoined after a few rounds of NEBs was dropped, unless those put it under every joined hop, in which case more were run. In, Ga and Zn count as bonded to O, F or N within 2.65, 2.35 and 2.5 Å, and to Cl within 0.35 more. Two anions are bonded within 2.1 Å, or 2.3 with Cl. A metal's count of O leaves out an added O₂. Its bond to O is broken or made if it passes that length by 0.15 Å on both sides.", "film's_making": "The film is modelled by 7 cubic, periodic and stoichiometric cells of 153 atoms, with no surface and no hydrogen of their own. A learned potential cooled each from a melt, at 30 K/ps from 1,900 to 700 K, at no pressure. Most compositions were cooled more slowly, but those like this one then tend to crystallise. 3 more of this film's cells were dropped for beginning to crystallise. r²SCAN relaxed the cells to zero pressure, though a cube keeps a shear stress of about 1 GPa, and aged them: it put a vacancy (neutral, and +2) or a proton at each O, or a hydride beside each metal atom, relaxed, undid that and relaxed again, and kept any form that was over 0.04 eV lower with no O–O or metal–metal bond. A wider search can still find lower ones. A sputtered or ALD film isn't made so, and its structure may differ.", "known_errors": "At 14 sites of seven such defects in two compositions, r²SCAN's search was repeated with about twice the starts and paths. Two, of F and Cl in an O's place, found lower starts and hadn't ended. Of the others' 14 lowest barriers, eight stayed within 0.05 eV, and six fell, by 3 to 23%, so a lower hop is often missed. Converged again in cells four times as large, in r²SCAN at the lower cutoff, 13 barriers moved by 0.06 eV (root mean square; 4% of their mean), and one of them by about 20%. Another, which moves 26 atoms, didn't converge there. At the same structures, 94 r²SCAN barriers, none of them O₂'s, differed in VASP by 0.05 eV (root mean square; 4% of their mean), and the oxide ion's by 9%. Against the RPA at the same structures, 131 barriers of F, Cl, N₂ and the oxide ion differed by 8% in r²SCAN, 4% in HSE06, 5% in DD-PBE0 and 14% in HISS (root mean squares, over their mean of 1.3 eV). These defects' prefactors weren't tested, and nor was the harmonic approximation.", "lab_check": "We know of no measured barrier or rate that is surely this defect's, so these values are unchecked.", "cell": {"atoms": "In18 Zn54 O81", "side_Å": 12.35, "film's_density_g/cm³": 6.03}, "site": "cell 1, site 129, an O that was chosen at random, apart from its cell's others", "charges": [{"charge": "−1", "start": {"it_is": "a chloride ion", "its_anions": [{"atom": "Cl", "its_metals_(and_how_many_O_each_has)": "Zn at 2.23 Å (3 O), Zn at 2.63 Å (4 O)", "Bader_charge_e": -0.69}]}, "search": "21 relaxations at neighbouring places, 29 NEBs and 21 saddles, some of which may be the same", "hops": [{"hop": "Cl moves to another place", "its_move_Å": 1.75, "its_metals": {"kept": "Zn", "lost": "Zn", "gained": "Zn"}, "saddles_on_the_way": 1, "film's_change": {"furthest_move": "Cl by 1.75 Å", "move_over_0.5_Å": "1 Cl, 4 O and 1 In", "bonds_broken": "4 Zn–O", "bonds_made": "1 In–O and 2 Zn–O"}, "saddle": {"its_unstable_mode_moves_most": "O", "its_anions": [{"atom": "Cl", "its_metals_(and_how_many_O_each_has)": "Zn at 2.27 Å (3 O), Zn at 2.54 Å (3 O), Zn at 2.79 Å (5 O), In at 2.86 Å (4 O)", "Bader_charge_e": -0.68}], "moving_O's_metals": "Zn at 1.90 Å (4 O), In at 2.09 Å (4 O), Zn at 2.20 Å (5 O), Zn at 2.34 Å (5 O), Zn at 2.38 Å (5 O)", "atoms_within_3.5_Å_of_the_moving_O_xyz": "O 0.00 0.00 0.00; Zn 0.56 1.60 -0.86; In 1.17 -1.72 -0.26; Zn 1.56 0.34 1.52; Zn -1.08 -1.24 1.67; Zn -2.13 0.94 0.48; O 0.84 -1.63 1.80; O -0.82 2.59 0.14; O -2.55 -1.15 0.18; O 2.35 1.51 0.06; O -1.77 0.52 2.40; O 0.05 -2.41 -1.83; Zn -1.88 -2.36 -1.09; O 1.11 1.82 -2.69", "imaginary_wavenumber_cm⁻¹": 29}, "end": {"it_is": "a chloride ion", "its_anions": [{"atom": "Cl", "its_metals_(and_how_many_O_each_has)": "Zn at 2.34 Å (3 O), Zn at 2.47 Å (3 O)", "Bader_charge_e": -0.68}]}, "end_over_the_start_eV": {"r²SCAN": -0.03, "HSE06": -0.01, "DD-PBE0": -0.01, "HISS": 0.0, "HSE06, relaxed": -0.02}, "barrier_eV": {"r²SCAN": 0.29, "HSE06": 0.26, "DD-PBE0": 0.26, "HISS": 0.27}, "barrier's_range_across_methods": {"eV": 0.03, "percent_of_their_mean": 11}, "zero-point_change_eV": 0.0, "rates": {"100 °C": {"prefactor_THz": 1.0, "log10_of_the_rate_per_second": {"r²SCAN": 8.1, "HSE06": 8.5, "DD-PBE0": 8.5, "HISS": 8.4}, "range_in_decades": 0.4}, "250 °C": {"prefactor_THz": 1.0, "log10_of_the_rate_per_second": {"r²SCAN": 9.2, "HSE06": 9.5, "DD-PBE0": 9.5, "HISS": 9.5}, "range_in_decades": 0.3}, "400 °C": {"prefactor_THz": 1.0, "log10_of_the_rate_per_second": {"r²SCAN": 9.8, "HSE06": 10.1, "DD-PBE0": 10.1, "HISS": 10.0}, "range_in_decades": 0.2}}, "notes": ["At the saddle, a run in relaxed HSE06 failed."]}, {"hop": "Cl moves to another place", "its_move_Å": 3.9, "its_metals": {"kept": "none", "lost": "Zn2", "gained": "InZn3"}, "saddles_on_the_way": 2, "film's_change": {"furthest_move": "Cl by 3.90 Å", "move_over_0.5_Å": "1 Cl, 8 O and 2 Zn", "bonds_broken": "5 Zn–O", "bonds_made": "1 In–O and 4 Zn–O"}, "saddle": {"its_unstable_mode_moves_most": "Cl", "its_anions": [{"atom": "Cl", "its_metals_(and_how_many_O_each_has)": "Zn at 2.54 Å (4 O), Zn at 2.55 Å (3 O), Zn at 2.56 Å (4 O), Zn at 2.70 Å (4 O)", "Bader_charge_e": -0.69}], "atoms_within_3.5_Å_of_the_moving_Cl_xyz": "Cl 0.00 0.00 0.00; Zn 2.33 0.69 -0.75; Zn -2.42 0.26 -0.75; Zn -0.65 2.47 0.17; Zn 1.90 -1.88 -0.42; O 1.30 2.32 -0.51; O -2.15 -1.66 -0.40; O -2.33 1.23 1.01; O 1.12 -2.20 1.39; Zn 1.39 -0.63 2.49; O 1.89 -0.75 -2.19; O 2.88 0.11 1.17; Zn -0.25 1.23 -2.85; In -0.62 -3.11 0.46; In -2.40 -0.65 2.04; O -1.10 2.51 -1.71; O -0.51 -0.37 3.23; O 0.61 -3.02 -1.31", "imaginary_wavenumber_cm⁻¹": 49}, "end": {"it_is": "a chloride ion", "its_anions": [{"atom": "Cl", "its_metals_(and_how_many_O_each_has)": "Zn at 2.35 Å (3 O), Zn at 2.38 Å (3 O), Zn at 2.70 Å (4 O), In at 2.81 Å (6 O)", "Bader_charge_e": -0.66}]}, "end_over_the_start_eV": {"r²SCAN": 1.51, "HSE06": 1.58, "DD-PBE0": 1.58, "HISS": 1.7, "HSE06, relaxed": 1.57}, "barrier_eV": {"r²SCAN": 1.74, "HSE06": 1.76, "DD-PBE0": 1.77, "HISS": 1.91, "HSE06, relaxed": 1.77}, "barrier's_range_across_methods": {"eV": 0.17, "percent_of_their_mean": 9}, "zero-point_change_eV": -0.03, "rates": {"100 °C": {"prefactor_THz": 110.0, "log10_of_the_rate_per_second": {"r²SCAN": -9.5, "HSE06": -9.8, "DD-PBE0": -9.8, "HISS": -11.8, "HSE06, relaxed": -9.9}, "range_in_decades": 2.3}, "250 °C": {"prefactor_THz": 100.0, "log10_of_the_rate_per_second": {"r²SCAN": -2.8, "HSE06": -3.0, "DD-PBE0": -3.0, "HISS": -4.4, "HSE06, relaxed": -3.0}, "range_in_decades": 1.6}, "400 °C": {"prefactor_THz": 100.0, "log10_of_the_rate_per_second": {"r²SCAN": 1.0, "HSE06": 0.8, "DD-PBE0": 0.8, "HISS": -0.3, "HSE06, relaxed": 0.8}, "range_in_decades": 1.3}}}], "barriers_of_the_other_hops_that_were_found,_in_r²SCAN_at_the_lower_cutoff_eV": [2.15, 2.44, 2.98]}], "note_on_the_runs": "A run of rough relaxations has up to four, with the time of all and the steps of the longest.", "run_times": ["rough r²SCAN relaxations of a search, in our DFT code, 6 runs (154 atoms): 159 to 618 s each on 4 vCPUs (AMD EPYC).", "rough r²SCAN bands, with their saddles and descents, in our DFT code, 29 runs (154 atoms): 124 to 7,333 s each on 4 vCPUs (AMD EPYC, Intel Xeon).", "r²SCAN saddle search and single point, in our DFT code, 2 runs (154 atoms): 179 to 181 s each on 8 vCPUs (AMD EPYC).", "single points in HSE06, DD-PBE0, HISS, with the search for lower states, in our DFT code, 4 runs (154 atoms): 36 to 47 s each on one H100.", "r²SCAN relaxation and single point, in our DFT code, 2 runs (154 atoms): 142 to 150 s each on 8 vCPUs (AMD EPYC).", "HSE06 relaxation and single point, in our DFT code, 2 runs (154 atoms): 21 s each on one H100.", "the whole cell's rough r²SCAN force constants, by finite differences, in our DFT code, 3 runs (154 atoms): 142 to 148 s each on one H100.", "HSE06 saddle search and single point, in our DFT code (154 atoms): 26 s on one H100."]}